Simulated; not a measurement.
{"material": "Pna2₁ BiInO₃(110) on I-43m Li₃NbO₄(100)", "family": "junctions of semiconductors and insulators", "design": {"substrate": "Li3NbO4", "film": "BiInO3", "fit": 1}, "method": "One abrupt interface between two stoichiometric slabs in vacuum, at 0 K, with the film strained to the substrate. Indices are on the axes of each space group's standard setting. Each crystal was relaxed beforehand in r²SCAN+rVV10 in VASP. The learned potential PET-MAD ranked its faces and endings, and with D3 chose the arrangement, and but for magnetic metals and some other magnets set the film's thinning and inner displacements and each slab's far face, which DFT holds as they are. r²SCAN+rVV10 in our DFT code (PAW, 480 eV, dipole correction) relaxed up to 6 Å on each side of the interface, and the same atoms of each slab alone, for up to three pairs of endings. The values are those of the pair with the highest work of separation less the cost of its two cuts, which is the potential's less what the bare slabs gain in DFT. Band edges are those of the unstrained bulk crystals in HSE06, plus any spin–orbit shift, lined up by the atoms' potentials in each slab's middle, and followed to the interface along any field there. The spin–orbit shifts of BiInO₃ are HSE06's own, on that build. They're how far the whole zone's edges move, against the mean potential, when the coupling is turned on. The spin–orbit shifts of Li₃NbO₄ are from r²SCAN in VASP.", "check_against_measurements": {"summary": "The valence offsets were compared with published measurements on 103 pairs, whatever face was measured, and the conduction offsets on 40, many of them derived from measured gaps. They were 0.91 and 0.93 eV off (root mean square). Half of the valence offsets were within 0.38 eV, but 19 missed by over 1 eV, and the worst by 3.9 eV. Sorted afterwards, those with a face that is said to be made neutral by a partly filled plane, or with a warning of a field, did no better than predicting no change, and those with a gap of over 6 eV were about 1.2 eV off. The work and the dipole are unchecked. About a fifth of the library was added after this comparison: most of its magnets, ordered alloys and semimetals, every crystal of over 24 atoms, and those with Pr, Nd or a noble gas.", "properties": {"valence offset": {"bar": "missed, with a mean error in a change of 0.92 eV, against a bar of 0.35 and 1.76 for predicting no change", "least_change_taken_as_resolved": "0.95 eV"}, "conduction offset": {"bar": "missed, with a mean error in a change of 0.70 eV, against a bar of 0.35 and 1.42 for predicting no change", "least_change_taken_as_resolved": "0.95 eV"}}}, "warnings": ["Only those faces of Li₃NbO₄ that have small cells were tried, so it may have one of lower energy.", "Nothing tests how far the two crystals would react in time, or whether this interface could be grown. Other faces, endings or oxygen contents can give very different values."], "caution": "Some of these results are doubtful; see the notes after them.", "substrate": {"formula": "Li3NbO4", "space_group": "I-43m", "lattice_lengths_A": [8.359, 8.359, 8.359], "face": "(100)", "cells_in_the_ending": 1, "outer_planes_before_relaxing": "Li₆Nb₂O₈, Li₆Nb₂O₈ at 2.3 Å", "on_the_relaxed_bare_face": "each element's outermost atom lies at a depth of 0.0 Å for O, 0.1 Å for Li and 0.4 Å for Nb", "hse06_gap_eV": 5.48, "r2scan_rvv10_gap_without_spin_orbit_coupling_eV": 4.44, "spin_orbit_coupling_included": true, "bare_ionisation_energy_eV": 7.31, "bare_electron_affinity_eV": 1.83}, "film": {"formula": "BiInO3", "space_group": "Pna2_1", "lattice_lengths_A": [5.972, 5.618, 8.322], "face": "(110)", "cells_in_the_ending": 1, "outer_planes_before_relaxing": "Bi₂O₂, O₂ at 1.4 Å, O₂ at 1.7 Å, In₄O at 2.1 Å (the cut goes through a plane of Bi₄O₄, and leaves it partly filled, with Bi₂O₂)", "on_the_relaxed_bare_face": "each element's outermost atom lies at a depth of 0.0 Å for O, 0.0 Å for Bi and 1.9 Å for In", "note": "The lattice lengths are the unstrained crystal's, and the bare levels the strained film's.", "hse06_gap_eV": 3.68, "r2scan_rvv10_gap_without_spin_orbit_coupling_eV": 3.42, "spin_orbit_coupling_included": true, "bare_ionisation_energy_eV": 5.96, "bare_electron_affinity_eV": 2.29}, "fit": "1 cell of BiInO₃(110) on 1 of Li₃NbO₄(100), with [001] along [001], in 69.9 Å² and 260 atoms; the film is strained by +1.9% and +0.4% in the plane and −0.8% along its normal", "values": {"valence_offset_eV": 1.25, "conduction_offset_eV": -0.55, "work_of_separation_J_per_m2": 0.56, "shortest_distance_across_A": 1.93, "interface_dipole_eV": -0.1, "alignment": "straddling (type I), with the lower conduction edge in BiInO₃ and the higher valence edge in BiInO₃"}, "standard_errors": {"work_of_separation_J_per_m2": 0.04, "valence_offset_eV": 0.18, "conduction_offset_eV": 0.18, "interface_dipole_eV": 0.02, "shortest_distance_across_A": 0.06}, "definitions": {"valence_offset_eV": "The film's valence edge less the substrate's.", "conduction_offset_eV": "The film's conduction edge less the substrate's.", "work_of_separation_J_per_m2": "The energy to part the interface into two relaxed slabs, with the film still strained.", "shortest_distance_across_A": "The shortest distance between an atom of the substrate and one of the film.", "interface_dipole_eV": "How far joining raises the film's levels against the substrate's, from where a common vacuum level puts them.", "standard_errors": "Rough allowances for tied endings, a field in a slab, charge in r²SCAN's bands or a semimetal's gap on the k-mesh. They aren't statistical, and leave out the method's own error."}, "search": ["the learned potential PET-MAD, with D3's dispersion, relaxed 48 placings of 3 pairs of endings, and has a work of separation of 0.58 J/m² for this one", "Li₃NbO₄ ends, before relaxing and in one cell of its face, in Li₆Nb₂O₈, Li₆Nb₂O₈ at 2.3 Å", "BiInO₃ ends, before relaxing and in one cell of its face, in Bi₂O₂, O₂ at 1.4 Å, O₂ at 1.7 Å, In₄O at 2.1 Å (the cut goes through a plane of Bi₄O₄, and leaves it partly filled, with Bi₂O₂)"], "other_endings": ["in the same DFT with BiInO₃ ending in another arrangement of the same planes, which ranks 0.01 J/m² behind: valence offset +0.89 eV, conduction offset −0.92 eV, dipole −0.14 eV and work of separation 0.64 J/m², with a bare ionisation energy of 6.29 eV for BiInO₃ and O–Li nearest across (its joined cell's furthest atom, of Li, moved 0.68 Å)", "in the same DFT with BiInO₃ ending in BiO₂, Bi at 0.5 Å, O₂ at 1.6 Å, O₂ at 1.9 Å (the cut goes through a plane of Bi₂O₄, and leaves it partly filled, with BiO₂), which ranks 0.06 J/m² behind: valence offset +0.88 eV, conduction offset −0.93 eV, dipole −0.24 eV and work of separation 0.54 J/m², with a bare ionisation energy of 6.20 eV for BiInO₃ and O–Li nearest across (its joined cell's furthest atom, of O, moved 0.65 Å)", "another pair of endings ties with the first, in this ranking or in the potential's alone, so its values could have come first"], "bonding": "shortest distance across 1.93 Å (O–Li, the film's atom first); contacts within 1.17 times their covalent radii and 0.7 Å of both atoms' shortest: O–Li 1.4 per nm² at 1.93 Å, O–Nb 1.4 per nm² at 2.14 Å, Bi–O 1.4 per nm² at 2.26 Å, Bi–Li 2.9 per nm² at 2.76–2.95 Å", "structure": {"cell_A": [[8.359, 0.0, 0.0], [0.0, 8.359, 0.0], [0.0, 0.0, 56.0]], "symbols": "Li Li O O Li Li Li Li O O O O O O Nb Nb Nb Nb O O O O O O Li Li Li Li O O Li Li Li Li O O Li Li Li Li O O O O O O Nb Nb Nb Nb O O O O O O Li Li Li Li O O Li Li Li Li O O Li Li Li Li O O O O O O Nb Nb Nb Nb O O O O O O Li Li Li Li O O Li Li Li Li O O Li Li Li Li O O O O O O Nb Nb Nb Nb O O O O O O Li Li Li Li O O Li Li Li Li O O Li Li Li Li O O O O O O Nb Nb Nb Nb O O O O O O Li Li Li Li O O Li Li O O Bi Bi O O O O In In In In O O O O Bi Bi O O O O Bi Bi O O O O In In In In O O O O Bi Bi O O O O Bi Bi O O O O In In In In O O O O Bi Bi O O O O Bi Bi O O O O In In In In O O O O Bi Bi O O O O Bi Bi O O O O In In In In O O O O Bi Bi O O", "substrate_atoms": 160, "positions_from_the_learned_potential_A": [[7.3, 1.06, 7.45], [1.06, 7.3, 7.45], [3.27, 3.27, 7.34], [5.09, 5.08, 7.33], [7.44, 5.17, 7.43], [0.92, 3.19, 7.43], [5.17, 7.45, 7.43], [3.19, 0.91, 7.43], [1.2, 5.18, 7.4], [7.16, 3.18, 7.4], [5.18, 1.19, 7.39], [3.18, 7.16, 7.39], [7.32, 7.32, 7.58], [1.04, 1.03, 7.58], [5.29, 3.07, 7.67], [3.07, 5.29, 7.67], [1.19, 1.18, 9.42], [7.18, 7.17, 9.42], [3.14, 5.23, 9.52], [5.23, 3.13, 9.52], [3.05, 1.03, 9.58], [5.31, 7.33, 9.58], [7.32, 5.31, 9.58], [1.03, 3.05, 9.58], [5.06, 1.0, 9.6], [3.3, 7.36, 9.6], [7.36, 3.29, 9.6], [1.0, 5.06, 9.6], [7.41, 0.95, 9.65], [0.95, 7.4, 9.65], [3.16, 3.16, 9.77], [5.2, 5.2, 9.77], [3.16, 5.2, 11.53], [5.2, 3.16, 11.53], [7.41, 7.41, 11.57], [0.95, 0.95, 11.57], [3.29, 1.0, 11.62], [5.07, 7.36, 11.62], [1.0, 3.28, 11.62], [7.36, 5.07, 11.62], [5.32, 1.03, 11.65], [3.04, 7.33, 11.65], [1.03, 5.32, 11.65], [7.33, 3.04, 11.64], [3.15, 3.15, 11.75], [5.21, 5.21, 11.75], [1.18, 7.18, 11.79], [7.18, 1.18, 11.79], [5.36, 5.36, 13.61], [3.0, 3.0, 13.61], [7.33, 1.03, 13.65], [1.03, 7.33, 13.65], [7.22, 5.21, 13.76], [1.14, 3.15, 13.76], [3.15, 1.14, 13.76], [5.21, 7.22, 13.76], [0.89, 5.19, 13.78], [7.47, 3.17, 13.78], [3.17, 7.47, 13.78], [5.19, 0.89, 13.78], [3.23, 5.13, 13.84], [5.13, 3.23, 13.84], [7.35, 7.35, 13.9], [1.01, 1.01, 13.9], [7.35, 1.01, 15.68], [1.01, 7.35, 15.68], [3.23, 3.23, 15.74], [5.13, 5.13, 15.74], [7.47, 5.19, 15.8], [0.89, 3.17, 15.8], [5.19, 7.47, 15.8], [3.17, 0.89, 15.8], [1.14, 5.21, 15.82], [7.22, 3.15, 15.82], [5.21, 1.14, 15.82], [3.15, 7.22, 15.82], [7.33, 7.33, 15.93], [1.03, 1.03, 15.93], [5.36, 3.0, 15.97], [3.0, 5.36, 15.97], [1.18, 1.18, 17.79], [7.18, 7.18, 17.79], [3.15, 5.21, 17.83], [5.21, 3.15, 17.83], [3.04, 1.03, 17.94], [5.32, 7.33, 17.94], [7.33, 5.32, 17.94], [1.03, 3.04, 17.94], [5.07, 1.01, 17.96], [3.29, 7.35, 17.96], [7.35, 3.29, 17.96], [1.01, 5.07, 17.96], [7.41, 0.95, 18.02], [0.95, 7.41, 18.02], [3.17, 3.17, 18.08], [5.19, 5.19, 18.08], [3.17, 5.19, 19.86], [5.19, 3.17, 19.86], [7.41, 7.41, 19.92], [0.95, 0.95, 19.92], [3.29, 1.01, 19.98], [5.07, 7.35, 19.98], [1.01, 3.29, 19.98], [7.35, 5.07, 19.98], [5.32, 1.03, 20.0], [3.04, 7.33, 20.0], [1.03, 5.32, 20.0], [7.33, 3.04, 20.0], [3.15, 3.15, 20.11], [5.21, 5.21, 20.11], [1.18, 7.18, 20.15], [7.18, 1.18, 20.15], [5.36, 5.36, 21.96], [3.0, 3.01, 21.97], [7.34, 1.02, 22.01], [1.02, 7.33, 22.01], [7.22, 5.21, 22.13], [1.13, 3.15, 22.11], [3.14, 1.14, 22.08], [5.23, 7.22, 22.12], [0.87, 5.19, 22.13], [7.48, 3.17, 22.14], [3.18, 7.45, 22.11], [5.18, 0.88, 22.12], [3.24, 5.13, 22.19], [5.13, 3.24, 22.19], [7.35, 7.33, 22.26], [1.01, 1.01, 22.2], [7.35, 0.96, 23.98], [0.99, 7.34, 24.03], [3.22, 3.23, 24.1], [5.14, 5.13, 24.12], [7.47, 5.2, 24.19], [0.91, 3.16, 24.16], [5.26, 7.49, 24.23], [3.11, 0.83, 24.01], [1.12, 5.21, 24.17], [7.24, 3.09, 24.18], [5.16, 1.13, 24.12], [3.14, 7.24, 24.11], [7.35, 7.33, 24.39], [1.08, 1.01, 24.3], [5.37, 3.0, 24.3], [2.97, 5.4, 24.31], [1.14, 1.13, 26.16], [7.4, 7.13, 26.28], [3.16, 5.2, 26.16], [5.19, 3.07, 26.16], [2.96, 0.98, 26.6], [5.45, 7.58, 26.33], [7.31, 5.25, 26.26], [1.05, 3.01, 26.3], [4.76, 0.98, 25.97], [2.94, 7.15, 26.89], [7.39, 3.18, 26.29], [1.03, 4.99, 26.37], [7.63, 0.9, 26.72], [0.97, 7.34, 26.42], [3.12, 3.18, 26.28], [5.18, 5.33, 26.07], [2.7, 7.44, 48.67], [8.29, 6.72, 48.5], [1.63, 5.62, 48.66], [1.44, 0.97, 48.35], [3.3, 1.39, 47.44], [1.12, 3.11, 47.48], [6.94, 1.25, 46.95], [5.39, 6.95, 46.69], [3.46, 7.6, 46.71], [7.54, 3.25, 46.64], [3.18, 3.3, 46.58], [7.45, 7.46, 46.76], [1.15, 8.33, 46.48], [2.61, 5.41, 46.69], [5.27, 3.55, 46.16], [7.52, 5.27, 45.99], [5.6, 5.46, 45.02], [5.77, 1.29, 45.0], [2.52, 2.79, 44.65], [7.59, 2.5, 44.62], [3.28, 8.07, 44.65], [7.04, 7.85, 44.62], [1.39, 0.82, 44.38], [1.35, 5.06, 44.25], [3.31, 5.2, 43.33], [1.14, 6.97, 43.17], [6.83, 5.18, 43.02], [5.31, 2.46, 42.89], [3.29, 3.08, 42.62], [7.47, 7.28, 42.62], [3.29, 7.27, 42.61], [7.46, 3.11, 42.61], [1.13, 3.74, 42.35], [2.65, 1.02, 42.22], [5.31, 7.51, 41.95], [7.53, 0.98, 41.92], [5.61, 1.13, 40.85], [5.61, 5.35, 40.83], [2.65, 6.72, 40.63], [7.54, 6.41, 40.61], [3.36, 3.69, 40.57], [6.81, 3.39, 40.55], [1.45, 4.79, 40.35], [1.43, 0.64, 40.32], [3.35, 0.78, 39.25], [1.13, 2.6, 39.21], [6.83, 0.74, 38.96], [5.31, 6.38, 38.83], [3.29, 7.01, 38.56], [7.47, 2.85, 38.57], [3.29, 2.84, 38.55], [7.46, 7.03, 38.55], [1.13, 7.66, 38.29], [2.65, 4.94, 38.16], [5.31, 3.08, 37.89], [7.53, 4.9, 37.86], [5.61, 5.06, 36.79], [5.61, 0.91, 36.78], [2.65, 2.29, 36.57], [7.54, 1.98, 36.55], [3.36, 7.62, 36.51], [6.81, 7.32, 36.49], [1.45, 0.36, 36.29], [1.43, 4.57, 36.26], [3.35, 4.71, 35.19], [1.13, 6.52, 35.16], [6.83, 4.67, 34.9], [5.31, 1.95, 34.77], [3.29, 2.57, 34.5], [7.47, 6.78, 34.51], [3.29, 6.76, 34.49], [7.46, 2.6, 34.5], [1.13, 3.23, 34.23], [2.65, 0.51, 34.1], [5.32, 7.02, 33.86], [7.5, 0.47, 33.78], [5.58, 0.62, 32.76], [5.59, 4.86, 32.76], [2.76, 6.18, 32.51], [7.49, 5.92, 32.48], [3.36, 3.17, 32.5], [6.75, 2.89, 32.47], [1.51, 4.35, 32.16], [1.4, 0.19, 32.1], [3.34, 0.36, 31.03], [1.09, 2.11, 30.95], [6.78, 0.3, 30.72], [5.34, 5.82, 30.68], [3.17, 6.49, 30.4], [7.37, 2.38, 30.52], [3.29, 2.41, 30.5], [7.53, 6.54, 30.42], [1.14, 7.08, 30.42], [2.75, 4.39, 30.12], [5.26, 2.65, 29.76], [7.45, 4.32, 29.66], [5.5, 4.62, 28.87], [5.4, 0.03, 28.48], [3.9, 6.94, 28.54], [6.9, 6.89, 28.43]], "relaxed_positions_A": [[7.3, 1.06, 7.45], [1.06, 7.3, 7.45], [3.27, 3.27, 7.34], [5.09, 5.08, 7.33], [7.44, 5.17, 7.43], [0.92, 3.19, 7.43], [5.17, 7.45, 7.43], [3.19, 0.91, 7.43], [1.2, 5.18, 7.4], [7.16, 3.18, 7.4], [5.18, 1.19, 7.39], [3.18, 7.16, 7.39], [7.32, 7.32, 7.58], [1.04, 1.03, 7.58], [5.29, 3.07, 7.67], [3.07, 5.29, 7.67], [1.19, 1.18, 9.42], [7.18, 7.17, 9.42], [3.14, 5.23, 9.52], [5.23, 3.13, 9.52], [3.05, 1.03, 9.58], [5.31, 7.33, 9.58], [7.32, 5.31, 9.58], [1.03, 3.05, 9.58], [5.06, 1.0, 9.6], [3.3, 7.36, 9.6], [7.36, 3.29, 9.6], [1.0, 5.06, 9.6], [7.41, 0.95, 9.65], [0.95, 7.4, 9.65], [3.16, 3.16, 9.77], [5.2, 5.2, 9.77], [3.16, 5.2, 11.53], [5.2, 3.16, 11.53], [7.41, 7.41, 11.57], [0.95, 0.95, 11.57], [3.29, 1.0, 11.62], [5.07, 7.36, 11.62], [1.0, 3.28, 11.62], [7.36, 5.07, 11.62], [5.32, 1.03, 11.65], [3.04, 7.33, 11.65], [1.03, 5.32, 11.65], [7.33, 3.04, 11.64], [3.15, 3.15, 11.75], [5.21, 5.21, 11.75], [1.18, 7.18, 11.79], [7.18, 1.18, 11.79], [5.36, 5.36, 13.61], [3.0, 3.0, 13.61], [7.33, 1.03, 13.65], [1.03, 7.33, 13.65], [7.22, 5.21, 13.76], [1.14, 3.15, 13.76], [3.15, 1.14, 13.76], [5.21, 7.22, 13.76], [0.89, 5.19, 13.78], [7.47, 3.17, 13.78], [3.17, 7.47, 13.78], [5.19, 0.89, 13.78], [3.23, 5.13, 13.84], [5.13, 3.23, 13.84], [7.35, 7.35, 13.9], [1.01, 1.01, 13.9], [7.35, 1.01, 15.68], [1.01, 7.35, 15.68], [3.23, 3.23, 15.74], [5.13, 5.13, 15.74], [7.47, 5.19, 15.8], [0.89, 3.17, 15.8], [5.19, 7.47, 15.8], [3.17, 0.89, 15.8], [1.14, 5.21, 15.82], [7.22, 3.15, 15.82], [5.21, 1.14, 15.82], [3.15, 7.22, 15.82], [7.33, 7.33, 15.93], [1.03, 1.03, 15.93], [5.36, 3.0, 15.97], [3.0, 5.36, 15.97], [1.18, 1.18, 17.79], [7.18, 7.18, 17.79], [3.15, 5.21, 17.83], [5.21, 3.15, 17.83], [3.04, 1.03, 17.94], [5.32, 7.33, 17.94], [7.33, 5.32, 17.94], [1.03, 3.04, 17.94], [5.07, 1.01, 17.96], [3.29, 7.35, 17.96], [7.35, 3.29, 17.96], [1.01, 5.07, 17.96], [7.41, 0.95, 18.02], [0.95, 7.41, 18.02], [3.17, 3.17, 18.08], [5.19, 5.19, 18.08], [3.17, 5.19, 19.86], [5.19, 3.17, 19.86], [7.41, 7.41, 19.92], [0.95, 0.95, 19.92], [3.29, 1.01, 19.98], [5.07, 7.35, 19.98], [1.01, 3.29, 19.98], [7.35, 5.07, 19.98], [5.32, 1.03, 20.0], [3.04, 7.33, 20.0], [1.03, 5.32, 20.0], [7.33, 3.04, 20.0], [3.15, 3.15, 20.11], [5.21, 5.21, 20.11], [1.18, 7.18, 20.15], [7.18, 1.18, 20.15], [5.36, 5.36, 21.97], [3.0, 3.01, 21.97], [7.34, 1.02, 22.01], [1.02, 7.33, 22.01], [7.22, 5.21, 22.14], [1.14, 3.15, 22.12], [3.14, 1.14, 22.09], [5.23, 7.22, 22.12], [0.87, 5.19, 22.15], [7.48, 3.17, 22.15], [3.18, 7.45, 22.12], [5.18, 0.87, 22.13], [3.24, 5.14, 22.19], [5.14, 3.24, 22.19], [7.35, 7.34, 22.3], [1.02, 1.01, 22.23], [7.35, 0.97, 24.01], [0.99, 7.34, 24.07], [3.22, 3.23, 24.09], [5.14, 5.14, 24.13], [7.47, 5.23, 24.21], [0.92, 3.17, 24.18], [5.27, 7.5, 24.26], [3.11, 0.83, 24.02], [1.13, 5.22, 24.17], [7.23, 3.09, 24.19], [5.16, 1.14, 24.14], [3.14, 7.24, 24.12], [7.34, 7.35, 24.42], [1.08, 1.02, 24.32], [5.36, 3.0, 24.31], [2.98, 5.4, 24.32], [1.14, 1.15, 26.18], [7.42, 7.13, 26.33], [3.16, 5.19, 26.16], [5.18, 3.07, 26.17], [2.96, 1.0, 26.67], [5.45, 7.6, 26.36], [7.33, 5.26, 26.26], [1.06, 3.03, 26.3], [4.76, 1.0, 26.0], [2.93, 7.13, 26.91], [7.39, 3.22, 26.33], [1.04, 4.98, 26.36], [7.65, 0.92, 26.75], [0.99, 7.35, 26.41], [3.12, 3.18, 26.35], [5.2, 5.31, 26.13], [2.65, 7.4, 48.68], [8.24, 6.68, 48.51], [1.58, 5.58, 48.67], [1.39, 0.93, 48.36], [3.26, 1.35, 47.45], [1.07, 3.07, 47.5], [6.89, 1.21, 46.97], [5.34, 6.91, 46.7], [3.41, 7.56, 46.73], [7.49, 3.21, 46.66], [3.13, 3.26, 46.59], [7.4, 7.42, 46.78], [1.1, 8.29, 46.49], [2.56, 5.37, 46.7], [5.23, 3.51, 46.17], [7.47, 5.23, 46.01], [5.55, 5.42, 45.03], [5.72, 1.25, 45.01], [2.47, 2.75, 44.66], [7.54, 2.46, 44.63], [3.23, 8.03, 44.66], [6.99, 7.81, 44.64], [1.34, 0.78, 44.39], [1.3, 5.02, 44.26], [3.26, 5.17, 43.34], [1.09, 6.93, 43.19], [6.78, 5.14, 43.03], [5.26, 2.42, 42.9], [3.24, 3.04, 42.63], [7.42, 7.25, 42.64], [3.24, 7.23, 42.62], [7.41, 3.07, 42.63], [1.08, 3.7, 42.36], [2.61, 0.98, 42.23], [5.26, 7.47, 41.96], [7.49, 0.94, 41.93], [5.56, 1.09, 40.86], [5.56, 5.31, 40.85], [2.6, 6.68, 40.64], [7.5, 6.37, 40.62], [3.31, 3.65, 40.58], [6.76, 3.35, 40.56], [1.4, 4.75, 40.36], [1.38, 0.61, 40.33], [3.3, 0.74, 39.26], [1.08, 2.56, 39.23], [6.78, 0.71, 38.97], [5.26, 6.34, 38.84], [3.24, 6.97, 38.58], [7.42, 2.81, 38.58], [3.24, 2.8, 38.56], [7.41, 7.0, 38.57], [1.08, 7.62, 38.3], [2.61, 4.9, 38.18], [5.26, 3.04, 37.91], [7.49, 4.86, 37.88], [5.56, 5.02, 36.8], [5.56, 0.87, 36.79], [2.6, 2.25, 36.58], [7.5, 1.94, 36.56], [3.31, 7.58, 36.52], [6.76, 7.28, 36.5], [1.4, 0.32, 36.3], [1.38, 4.53, 36.27], [3.3, 4.67, 35.2], [1.08, 6.49, 35.17], [6.78, 4.63, 34.91], [5.26, 1.91, 34.78], [3.24, 2.54, 34.52], [7.42, 6.74, 34.52], [3.24, 6.72, 34.51], [7.41, 2.56, 34.51], [1.08, 3.19, 34.25], [2.61, 0.47, 34.12], [5.27, 6.95, 33.83], [7.46, 0.43, 33.83], [5.58, 0.56, 32.74], [5.58, 4.82, 32.75], [2.67, 6.07, 32.55], [7.51, 5.84, 32.52], [3.26, 3.15, 32.5], [6.77, 2.84, 32.49], [1.37, 4.28, 32.32], [1.32, 0.13, 32.07], [3.28, 0.27, 31.07], [1.07, 2.05, 30.91], [6.84, 0.23, 30.82], [5.31, 5.83, 30.72], [3.13, 6.43, 30.44], [7.34, 2.33, 30.52], [3.24, 2.33, 30.54], [7.49, 6.41, 30.4], [1.1, 6.98, 30.43], [3.13, 4.31, 29.81], [5.24, 2.5, 29.83], [7.35, 4.28, 29.75], [5.25, 4.49, 28.96], [5.36, -0.03, 28.5], [3.89, 6.87, 28.56], [6.94, 6.94, 28.41]], "largest_force_eV_per_A": 0.088}, "notes_on_the_results": {"warnings": ["BiInO₃'s bare levels, and so the dipole, are those of its partly filled plane, and may be far from a real surface's. So may the line-up, where the crystals hardly bond.", "The comparison with measurements had no search of the whole zone, and took every spin–orbit shift from r²SCAN, so it doesn't test how the edges of BiInO₃ are found here."]}, "run_times": ["structure search with the learned potential PET-MAD and D3 (260 atoms): 737 s on 16 vCPUs (AMD EPYC).", "r²SCAN+rVV10 potentials and edges of a bulk crystal in our DFT code, 2 runs (20 to 32 atoms): 9 to 10 s each on 16 vCPUs (AMD EPYC).", "HSE06 band edges of a bulk crystal in our DFT code, 2 runs (20 to 32 atoms): 13 to 17 s each on 60 vCPUs (AMD EPYC).", "r²SCAN+rVV10 relaxation of a slab in our DFT code, 7 runs (100 to 260 atoms): 73 to 1,391 s each on 16 vCPUs (Intel Xeon).", "r²SCAN+rVV10 single point of a slab in our DFT code, 3 runs (260 atoms): 234 to 576 s each on 60 vCPUs (Intel Xeon).", "r²SCAN+rVV10 single point of a slab in our DFT code, 4 runs (100 to 160 atoms): 69 to 105 s each on 16 vCPUs (AMD EPYC).", "HSE06 band edges of Li₃NbO₄, at listed points and over the zone, in our DFT code (32 atoms): 26 s on 16 vCPUs (Intel Xeon).", "HSE06 band edges of BiInO₃, at listed points and over the zone, in our DFT code (20 atoms): 39 s on 16 vCPUs (Intel Xeon).", "HSE06 band edges of BiInO₃ over the zone, without and with spin–orbit coupling, each started from r²SCAN, in our DFT code (20 atoms): 426 s on 16 vCPUs (Intel Xeon)."]}